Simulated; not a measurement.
{"series": "Adsorption of the radicals CH3, NH2, OH and F on a free monolayer of h-BN", "what_changes": "the element", "about": "These values are gathered from the members' own records, and the series may have further members that aren't given here. A pair of members is compared in the methods that have both. The methods disagree on it if two put it in opposite orders, each by more than any stated margin, and it's otherwise too close to tell if one is within that margin. Signs are counted likewise. A percentage is null where the mean size is within the margin. Agreement between methods doesn't show that they're right.", "quantities": [{"quantity": "adsorption energy, in eV", "methods_and_checks": ["Plane-wave PAW DFT, with one adsorbate in a periodic slab's cell. A learned potential proposed the poses, r²SCAN+rVV10 relaxed the best, and the other functionals took its lowest structure, which they relaxed again on metals and left as it was elsewhere, so another form may be lower in them. Each value is for the lowest structure found in which the adsorbate stays whole, counted from the clean slab and the free adsorbate, and is negative for binding. A member that reacted in every start, or in effect in its lowest structure, is missing. Reactions weren't searched for and no barrier was calculated, so a member with no remark on a lower product may be only metastable too. Members can also differ in their cell, as each one's coverage shows, and unlike surfaces in their slab's thickness and in how fully they're ended."], "members": [{"member": "NH2", "note": "0.7 per nm²; no bond to the surface; its class is unchecked against measurements", "r²SCAN+rVV10": -0.16, "rev-vdW-DF2": -0.16, "RPBE-D3": -0.15, "HSE06-D3": -0.13, "ωB97M-V": -0.15}, {"member": "OH", "note": "0.7 per nm²; O bonded to the surface's B at 1.53 Å; its class is unchecked against measurements", "r²SCAN+rVV10": -0.53, "rev-vdW-DF2": -0.78, "RPBE-D3": -0.56, "HSE06-D3": -0.26, "ωB97M-V": -0.11}, {"member": "F", "note": "0.7 per nm²; F bonded to the surface's B at 1.42 Å; its class is unchecked against measurements; its own record has a doubt", "r²SCAN+rVV10": -1.61, "rev-vdW-DF2": -1.96, "RPBE-D3": -1.67, "HSE06-D3": -1.17}], "agreement": {"margin": 0.05, "all methods": {"on_each_member's_sign": {"agree": 3, "disagree": 0}, "on_each_pair's_order": {"agree": 2, "disagree": 0, "too_close_to_tell": 1}}, "rev-vdW-DF2 against r²SCAN+rVV10": {"on_each_member's_sign": {"agree": 3, "disagree": 0}, "on_each_pair's_order": {"agree": 3, "disagree": 0}, "mean_difference": -0.2, "mean_absolute_difference_as_percent_of_the_mean_size": 26.1, "mean_absolute_difference_in_changes_between_members_as_percent_of_their_mean_size": 24.1}, "RPBE-D3 against r²SCAN+rVV10": {"on_each_member's_sign": {"agree": 3, "disagree": 0}, "on_each_pair's_order": {"agree": 3, "disagree": 0}, "mean_difference": -0.0267, "mean_absolute_difference_as_percent_of_the_mean_size": 4.3, "mean_absolute_difference_in_changes_between_members_as_percent_of_their_mean_size": 4.8}, "HSE06-D3 against r²SCAN+rVV10": {"on_each_member's_sign": {"agree": 3, "disagree": 0}, "on_each_pair's_order": {"agree": 3, "disagree": 0}, "mean_difference": 0.247, "mean_absolute_difference_as_percent_of_the_mean_size": 32.2, "mean_absolute_difference_in_changes_between_members_as_percent_of_their_mean_size": 28.3}, "ωB97M-V against r²SCAN+rVV10": {"on_each_member's_sign": {"agree": 2, "disagree": 0}, "on_each_pair's_order": {"agree": 0, "disagree": 0, "too_close_to_tell": 1}, "mean_difference": 0.215, "mean_absolute_difference_as_percent_of_the_mean_size": 62.3, "mean_absolute_difference_in_changes_between_members_as_percent_of_their_mean_size": 110.8}}}]}